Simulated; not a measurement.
{"formula": "CsBa2BiO5", "space_group": "Immm", "property": "Bader charges", "method": {"name": "r²SCAN, with Bader's analysis of the density", "program": "our DFT code", "known_error": "In our tests on over 100 crystals, our DFT code's and VASP's mean charges of an element differed by 0.01 e in the median, and by about 0.3 e at most, in perchlorates, where our DFT code's match a calculation with all the electrons."}, "notes": ["A Bader charge is not an oxidation state: in a salt it's usually smaller, and in an alloy it also counts how the atoms share the space.", "Our own script averages the atoms' charges, and gives any maximum of the density on a bond between two like atoms of a non-metal or metalloid to those atoms.", "The values leave out spin–orbit coupling.", "The remaining notes are on the crystal's structure and ground state.", "The gap in r²SCAN is typically 20 to 30% too narrow, by our tests."], "values": {"mean_charges_e": {"Cs": 0.83, "Ba": 1.55, "Bi": 2.5, "O": -1.29}, "mean_basin_volumes_Å3": {"Cs": 33.7, "Ba": 24.7, "Bi": 12.8, "O": 15.9}}, "structure": {"cell": {"a": 4.344, "b": 6.692, "c": 12.056}, "sites": [["Cs", "2a", 0, 0, 0], ["Ba", "4j", 0.5, 0, 0.2745], ["Bi", "2c", 0.5, 0.5, 0], ["O", "2d", 0.5, 0, 0.5], ["O", "8l", 0, 0.2117, 0.3698]], "relaxed_in": "r²SCAN", "starting_structure": "a guess, made by putting other elements into another crystal's structure, and relaxing or resizing it with learned potentials"}, "ground_state": {"method": "r²SCAN", "program": "our DFT code", "energy_above_hull_meV_per_atom": 0, "magnetic_order": "none"}, "run_times": {"this_property": ["Our DFT code, r²SCAN single point with Bader charges (9 atoms, 243 k-points): 19 s on 4 vCPUs (Intel Xeon)."]}}